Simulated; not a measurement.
{"formula": "SrCuCmS3", "space_group": "Cmcm", "property": "magnetic ground state among collinear orders", "method": {"name": "r²SCAN", "program": "dft", "known_error": "On compounds of Ce, Yb and the actinides in our tests, it told rightly whether a magnet has a net moment or is an antiferromagnet in 29 of 41, and gave moments to 30 of 43 that have no magnetic order."}, "notes": ["The moments are spins alone, and a site's is that within a sphere whose radius is about 0.4 of its atom's shortest bond.", "The values with spin–orbit coupling rest on a further run, with no atom moved and the spins started along c. All the others leave it out.", "Nearly all the compounds of Cm from which the hull is built are copies of like elements' compounds, so a missing competing phase is likelier than usual.", "The gap in r²SCAN is typically 20 to 30% too narrow, by our tests."], "caution": "Some of these results are doubtful; see the notes after them.", "values": {"magnetic_order": "antiferromagnetic", "kind_of_order_is_decided_in_this_method": true, "net_moment_μB_per_formula_unit": 0.0, "site_moments_μB": {"Cm": [6.66, -6.66]}, "with_spin_orbit": {"sizes_of_spin_moments_μB": {"Cm": 6.49}}, "without_it_on_the_same_k_points": {"sizes_of_spin_moments_μB": {"Cm": 6.66}}, "list_of_orders": [{"order": "the ground state's order (spins opposed in all of the Cm–Cm pairs at 3.98 Å, all at 5.22 Å and half at 6.81 Å)", "energy_meV_per_magnetic_atom": -7.4}, {"order": "spins opposed in all of the Cm–Cm pairs at 3.98 Å, half at 5.22 Å and half at 6.81 Å", "energy_meV_per_magnetic_atom": -5.5}, {"order": "spins opposed in none of the Cm–Cm pairs at 3.98 Å, all at 5.22 Å and all at 6.81 Å", "energy_meV_per_magnetic_atom": -4.4}, {"order": "spins opposed in none of the Cm–Cm pairs at 3.98 Å, all at 5.22 Å and none at 6.81 Å", "energy_meV_per_magnetic_atom": -4.4}, {"order": "parallel spins", "energy_meV_per_magnetic_atom": 0}]}, "structure": {"cell": {"a": 3.978, "b": 13.018, "c": 10.439}, "sites": [["Sr", "4c", 0, 0.2512, 0.25], ["Cu", "4c", 0, 0.5273, 0.25], ["Cm", "4a", 0, 0, 0], ["S", "4c", 0, 0.924, 0.25], ["S", "8f", 0, 0.3623, 0.575]], "relaxed_in": "r²SCAN", "starting_structure": "a guess, made by putting other elements into another crystal's structure, with its cell estimated from like compounds, by learned potentials and a fit to DFT's volumes"}, "ground_state": {"method": "r²SCAN", "program": "dft", "energy_above_hull_meV_per_atom": 0}, "notes_on_the_results": {"notes": ["By their coarse meshes of k-points, the list's energies can be several meV off.", "Spins are opposed in all of the Cm–Cm pairs at 3.98 Å and in all at 5.22 Å. The spins form alternating (112) layers, 3.1 Å apart.", "This is the lowest state found from nine collinear starts. The list's distances and energies, per Cm, are from rougher runs with fewer k-points, on the structure relaxed from parallel spins. With the full k-points, and relaxed only where that promised a gain, this state lies 6.1 meV per Cm below parallel spins. Relaxing this order promised next to no gain, so its structure is the one to which the parallel start relaxed. The list leaves out further states, from −4.3 up."]}}